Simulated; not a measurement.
{"series": "Ordered monolayers: R = undecyl; bare Ni(111); 4.81 molecules per nm²", "what_changes": "the head", "about": "These values are gathered from the members' own records, and the series may have further members that aren't given here. A pair of members is compared in the methods that have both. The methods disagree on it if two put it in opposite orders, each by more than any stated margin, and it's otherwise too close to tell if one is within that margin. Signs are counted likewise. A percentage is null where the mean size is within the margin. Agreement between methods doesn't show that they're right.", "quantities": [{"quantity": "the energy of the equation, per molecule, in eV", "methods_and_checks": ["Plane-wave PAW DFT in VASP 6.6.1, at 0 K with no vibrations. rev-vdW-DF2 relaxed the structures, and r²SCAN+rVV10, optB88-vdW and BEEF-vdW are single points on those. These calculations missed our marks against measured monolayers, as their changes of work function are off by 69 to 87%, mostly too negative, and their energies are unchecked. A second, harder search of 55 random layers found a packing over 0.1 eV lower for 3 of them, by up to 0.3 eV (16%). It moved their changes of work function, which depend strongly on the packing, by about 0.14 eV (12%) on average, and by up to 1.6 eV."], "members": [{"member": "R–COOH → RCOO* + ½ H₂", "rev-vdW-DF2": -1.72, "r²SCAN+rVV10": -2.05, "optB88-vdW": -2.23, "BEEF-vdW": -1.26}, {"member": "R–PO(OH)₂ → RPO₃H* + ½ H₂", "rev-vdW-DF2": -2.33, "r²SCAN+rVV10": -2.72, "optB88-vdW": -2.83, "BEEF-vdW": -1.79}, {"member": "R–SH → RS* + ½ H₂", "rev-vdW-DF2": -2.51, "r²SCAN+rVV10": -2.65, "optB88-vdW": -2.84, "BEEF-vdW": -1.85}], "agreement": {"margin": 0.1, "all methods": {"on_each_member's_sign": {"agree": 3, "disagree": 0}, "on_each_pair's_order": {"agree": 2, "disagree": 0, "too_close_to_tell": 1}}, "r²SCAN+rVV10 against rev-vdW-DF2": {"on_each_member's_sign": {"agree": 3, "disagree": 0}, "on_each_pair's_order": {"agree": 2, "disagree": 0, "too_close_to_tell": 1}, "mean_difference": -0.287, "mean_absolute_difference_as_percent_of_the_mean_size": 13.1, "mean_absolute_difference_in_changes_between_members_as_percent_of_their_mean_size": 31.6}, "optB88-vdW against rev-vdW-DF2": {"on_each_member's_sign": {"agree": 3, "disagree": 0}, "on_each_pair's_order": {"agree": 2, "disagree": 0, "too_close_to_tell": 1}, "mean_difference": -0.447, "mean_absolute_difference_as_percent_of_the_mean_size": 20.4, "mean_absolute_difference_in_changes_between_members_as_percent_of_their_mean_size": 22.8}, "BEEF-vdW against rev-vdW-DF2": {"on_each_member's_sign": {"agree": 3, "disagree": 0}, "on_each_pair's_order": {"agree": 2, "disagree": 0, "too_close_to_tell": 1}, "mean_difference": 0.553, "mean_absolute_difference_as_percent_of_the_mean_size": 25.3, "mean_absolute_difference_in_changes_between_members_as_percent_of_their_mean_size": 25.3}}}, {"quantity": "the change of work function, in eV", "methods_and_checks": ["Plane-wave PAW DFT in VASP 6.6.1, at 0 K with no vibrations. rev-vdW-DF2 relaxed the structures, and r²SCAN+rVV10, optB88-vdW and BEEF-vdW are single points on those. These calculations missed our marks against measured monolayers, as their changes of work function are off by 69 to 87%, mostly too negative, and their energies are unchecked. A second, harder search of 55 random layers found a packing over 0.1 eV lower for 3 of them, by up to 0.3 eV (16%). It moved their changes of work function, which depend strongly on the packing, by about 0.14 eV (12%) on average, and by up to 1.6 eV."], "members": [{"member": "R–COOH → RCOO* + ½ H₂", "rev-vdW-DF2": -1.46, "r²SCAN+rVV10": -1.34, "optB88-vdW": -1.42, "BEEF-vdW": -1.25}, {"member": "R–PO(OH)₂ → RPO₃H* + ½ H₂", "rev-vdW-DF2": -1.32, "r²SCAN+rVV10": -1.21, "optB88-vdW": -1.28, "BEEF-vdW": -1.13}, {"member": "R–SH → RS* + ½ H₂", "rev-vdW-DF2": -1.8, "r²SCAN+rVV10": -1.67, "optB88-vdW": -1.75, "BEEF-vdW": -1.61}], "agreement": {"margin": 0.3, "all methods": {"on_each_member's_sign": {"agree": 3, "disagree": 0}, "on_each_pair's_order": {"agree": 2, "disagree": 0, "too_close_to_tell": 1}}, "r²SCAN+rVV10 against rev-vdW-DF2": {"on_each_member's_sign": {"agree": 3, "disagree": 0}, "on_each_pair's_order": {"agree": 2, "disagree": 0, "too_close_to_tell": 1}, "mean_difference": 0.12, "mean_absolute_difference_as_percent_of_the_mean_size": 7.9, "mean_absolute_difference_in_changes_between_members_as_percent_of_their_mean_size": 4.2}, "optB88-vdW against rev-vdW-DF2": {"on_each_member's_sign": {"agree": 3, "disagree": 0}, "on_each_pair's_order": {"agree": 2, "disagree": 0, "too_close_to_tell": 1}, "mean_difference": 0.0433, "mean_absolute_difference_as_percent_of_the_mean_size": 2.8, "mean_absolute_difference_in_changes_between_members_as_percent_of_their_mean_size": 2.1}, "BEEF-vdW against rev-vdW-DF2": {"on_each_member's_sign": {"agree": 3, "disagree": 0}, "on_each_pair's_order": {"agree": 2, "disagree": 0, "too_close_to_tell": 1}, "mean_difference": 0.197, "mean_absolute_difference_as_percent_of_the_mean_size": 12.9, "mean_absolute_difference_in_changes_between_members_as_percent_of_their_mean_size": 4.2}}}]}